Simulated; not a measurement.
{"material": "P4₂/mnm CoF₂(100) on P6₃/m Si₃N₄(10-10)", "family": "junctions of semiconductors and insulators", "design": {"substrate": "Si3N4", "film": "CoF2", "fit": 1}, "method": "One abrupt interface between two stoichiometric slabs in vacuum, at 0 K, with the film strained to the substrate. Indices are on the axes of each space group's standard setting. Each crystal was relaxed beforehand in r²SCAN+rVV10 in VASP. The learned potential PET-MAD ranked its faces and endings, and with D3 chose the arrangement, and but for magnetic metals and some other magnets set the film's thinning and inner displacements and each slab's far face, which DFT holds as they are. r²SCAN+rVV10 in our DFT code (PAW, 480 eV, dipole correction) relaxed up to 6 Å on each side of the interface, and the same atoms of each slab alone, for up to three pairs of endings. The values are those of the pair with the highest work of separation less the cost of its two cuts, which is the potential's less what the bare slabs gain in DFT. Band edges are those of the unstrained bulk crystals in HSE06, plus any spin–orbit shift from r²SCAN in VASP, lined up by the atoms' potentials in each slab's middle, and followed to the interface along any field there.", "check_against_measurements": {"summary": "The valence offsets were compared with published measurements on 103 pairs, whatever face was measured, and the conduction offsets on 40, many of them derived from measured gaps. They were 0.91 and 0.93 eV off (root mean square). Half of the valence offsets were within 0.38 eV, but 19 missed by over 1 eV, and the worst by 3.9 eV. Sorted afterwards, those with a face that is said to be made neutral by a partly filled plane, or with a warning of a field, did no better than predicting no change, and those with a gap of over 6 eV were about 1.2 eV off. The work and the dipole are unchecked. About a fifth of the library was added after this comparison: most of its magnets, ordered alloys and semimetals, every crystal of over 24 atoms, and those with Pr, Nd or a noble gas.", "properties": {"valence offset": {"bar": "missed, with a mean error in a change of 0.92 eV, against a bar of 0.35 and 1.76 for predicting no change", "least_change_taken_as_resolved": "0.95 eV"}, "conduction offset": {"bar": "missed, with a mean error in a change of 0.70 eV, against a bar of 0.35 and 1.42 for predicting no change", "least_change_taken_as_resolved": "0.95 eV"}}}, "warnings": ["HSE06 can miss a magnet's gap by over 1 eV. It makes those of iron(III)'s and chromium(III)'s oxides too wide, and those of manganese(II)'s compounds too narrow.", "Nothing tests how far the two crystals would react in time, or whether this interface could be grown. Other faces, endings or oxygen contents can give very different values."], "caution": "Some of these results are doubtful; see the notes after them.", "substrate": {"formula": "Si3N4", "space_group": "P6_3/m", "lattice_lengths_A": [7.597, 7.597, 2.903], "face": "(10-10)", "cells_in_the_ending": 1, "outer_planes_before_relaxing": "Si, N₃ at 0.6 Å, Si at 1.1 Å, Si at 1.5 Å", "on_the_relaxed_bare_face": "each element's outermost atom lies at a depth of 0.0 Å for N and 0.1 Å for Si", "hse06_gap_eV": 5.79, "r2scan_rvv10_gap_without_spin_orbit_coupling_eV": 4.97, "spin_orbit_coupling_included": false, "bare_ionisation_energy_eV": 7.53, "bare_electron_affinity_eV": 1.74}, "film": {"formula": "CoF2", "space_group": "P4_2/mnm", "lattice_lengths_A": [4.632, 4.632, 3.179], "face": "(100)", "cells_in_the_ending": 1, "outer_planes_before_relaxing": "F, Co at 0.9 Å, F at 1.8 Å, F at 2.3 Å", "on_the_relaxed_bare_face": "each element's outermost atom lies at a depth of 0.0 Å for F and 1.0 Å for Co", "space_group_note": "The group is that without the spins. The cell was relaxed in a magnetic order of lower symmetry.", "note": "The lattice lengths are the unstrained crystal's, and the bare levels the strained film's.", "hse06_gap_eV": 4.97, "r2scan_rvv10_gap_without_spin_orbit_coupling_eV": 1.71, "spin_orbit_coupling_included": false, "bare_ionisation_energy_eV": 8.01, "bare_electron_affinity_eV": 3.05}, "fit": "3 cells of CoF₂(100) on 2 of Si₃N₄(10-10), with [01-1] along [0001], in 44.1 Å² and 156 atoms; the film is strained by +3.6% and −3.7% in the plane and +0.2% along its normal", "values": {"valence_offset_eV": 0.33, "conduction_offset_eV": -0.49, "work_of_separation_J_per_m2": 2.29, "shortest_distance_across_A": 1.57, "interface_dipole_eV": 0.81, "alignment": "straddling (type I), with the lower conduction edge in CoF₂ and the higher valence edge in CoF₂"}, "standard_errors": {}, "definitions": {"valence_offset_eV": "The film's valence edge less the substrate's.", "conduction_offset_eV": "The film's conduction edge less the substrate's.", "work_of_separation_J_per_m2": "The energy to part the interface into two relaxed slabs, with the film still strained.", "shortest_distance_across_A": "The shortest distance between an atom of the substrate and one of the film.", "interface_dipole_eV": "How far joining raises the film's levels against the substrate's, from where a common vacuum level puts them."}, "search": ["the learned potential PET-MAD, with D3's dispersion, relaxed 32 placings, and has a work of separation of 2.23 J/m² for this one", "Si₃N₄ ends, before relaxing and in one cell of its face, in Si, N₃ at 0.6 Å, Si at 1.1 Å, Si at 1.5 Å", "CoF₂ ends, before relaxing and in one cell of its face, in F, Co at 0.9 Å, F at 1.8 Å, F at 2.3 Å", "the potential has no spin, and was given Zn in place of Co"], "other_endings": [], "bonding": "shortest distance across 1.57 Å (F–Si, the film's atom first); contacts within 1.17 times their covalent radii and 0.7 Å of both atoms' shortest: F–Si 4.5 per nm² at 1.57–1.61 Å, Co–N 9.1 per nm² at 2.03–2.17 Å", "magnetism": ["bulk CoF₂ is antiferromagnetic, with 2.7 µB on Co, which came lowest from 7 collinear starts in VASP's r²SCAN before it was relaxed; longer and non-collinear orders weren't tried, and the real crystal's may differ", "in our DFT code's spheres, which differ from VASP's, its magnetic atoms nearest the interface have 2.5 µB on Co, against 2.5 µB on Co at the bare face; inside the slab they have 2.6 µB on Co", "CoF₂'s cells are counted as magnetic ones, and its slab's moments needn't cancel", "with spins started as in the bulk, the joined cell has 0.0 µB, and its parts 0.0"], "moments_of_the_structures_atoms_bohr_magnetons": [0.0, -0.0, -0.0, 0.0, -0.0, -0.0, 0.0, 0.0, -0.0, 0.0, -0.0, -0.0, -0.0, 0.0, 0.0, 0.0, -0.0, 0.0, 0.0, -0.0, 0.0, 0.0, 0.0, 0.0, 0.0, -0.0, 0.0, 0.0, 0.0, 0.0, 0.0, 0.0, 0.0, 0.0, 0.0, 0.0, 0.0, 0.0, 0.0, 0.0, 0.09, 0.0, 0.0, -0.0, -0.0, 0.0, 0.0, 0.0, 0.0, 0.0, -0.0, -0.0, -0.0, 0.0, -0.0, 0.0, -0.0, -0.0, 0.0, 0.0, 0.0, 0.0, 0.0, 0.0, 0.0, 0.0, 0.0, -0.0, 0.0, 0.0, 0.0, -0.0, 0.0, 0.0, 0.0, 0.0, 0.0, 0.01, 0.0, 0.0, 0.02, 0.0, 0.1, 0.0, -0.09, -2.51, -0.01, 0.02, 2.58, 0.02, -0.02, -2.58, -0.02, 0.02, 2.58, 0.02, -0.02, -2.58, -0.02, 0.02, 2.58, 0.02, 0.0, -2.51, -0.09, 0.01, 2.52, -0.0, -0.09, -2.51, -0.01, 0.02, 2.58, 0.02, -0.02, -2.58, -0.02, 0.02, 2.58, 0.02, -0.02, -2.58, -0.02, 0.02, 2.58, 0.04, -0.02, -2.57, -0.02, 0.01, 2.51, 0.02, -0.09, -2.51, -0.01, 0.02, 2.58, 0.02, -0.02, -2.58, -0.02, 0.02, 2.58, 0.02, -0.02, -2.58, -0.02, 0.02, 2.57, 0.02, -0.03, -2.52, -0.03, 0.1, 2.51, 0.07], "structure": {"cell_A": [[5.805, 0.0, 0.0], [0.0, 7.597, 0.0], [0.0, 0.0, 50.4]], "symbols": "Si N N N Si Si N N Si Si N N N Si Si N N N Si Si N N Si Si N N N Si Si N N N Si Si N N Si Si N N N Si Si N N N Si Si N N Si Si N N N Si Si N N N Si Si N N Si Si N N N Si Si N N N Si Si N N Si Si N N N Si F Co F F Co F F Co F F Co F F Co F F Co F F Co F F Co F F Co F F Co F F Co F F Co F F Co F F Co F F Co F F Co F F Co F F Co F F Co F F Co F F Co F F Co F F Co F F Co F", "substrate_atoms": 84, "positions_from_the_learned_potential_A": [[0.72, 7.37, 6.68], [2.18, 3.79, 6.5], [2.18, 6.57, 6.62], [0.73, 1.39, 6.81], [2.18, 2.33, 7.21], [2.18, 5.01, 7.58], [0.73, 5.27, 8.53], [2.18, 2.35, 8.97], [0.73, 2.41, 9.91], [0.72, 5.4, 10.27], [2.18, 6.23, 10.71], [0.73, 1.01, 10.93], [0.73, 3.8, 10.93], [2.18, 0.22, 11.42], [0.73, 3.58, 12.66], [2.18, 7.6, 13.14], [2.18, 2.78, 13.16], [0.73, 5.17, 13.36], [2.18, 6.0, 13.81], [2.18, 1.38, 14.18], [0.73, 1.41, 15.13], [2.18, 6.19, 15.53], [0.73, 6.22, 16.48], [0.73, 1.59, 16.85], [2.18, 2.43, 17.3], [0.73, 4.82, 17.5], [0.73, 0.0, 17.52], [2.18, 4.01, 18.0], [0.73, 7.38, 19.24], [2.18, 3.79, 19.71], [2.18, 6.58, 19.73], [0.73, 1.37, 19.95], [2.18, 2.21, 20.4], [2.18, 5.17, 20.75], [0.72, 5.19, 21.69], [2.18, 2.44, 22.11], [0.72, 2.44, 23.05], [0.72, 5.28, 23.42], [2.17, 6.13, 23.86], [0.71, 0.92, 23.89], [0.71, 3.74, 24.18], [2.17, 0.16, 24.33], [3.63, 7.37, 6.68], [5.08, 3.79, 6.5], [5.08, 6.57, 6.62], [3.63, 1.39, 6.81], [5.08, 2.33, 7.21], [5.08, 5.01, 7.58], [3.63, 5.27, 8.53], [5.08, 2.35, 8.97], [3.63, 2.41, 9.91], [3.63, 5.4, 10.27], [5.08, 6.23, 10.71], [3.63, 1.01, 10.93], [3.63, 3.8, 10.93], [5.08, 0.22, 11.42], [3.63, 3.58, 12.66], [5.08, 7.6, 13.14], [5.08, 2.78, 13.16], [3.63, 5.17, 13.36], [5.08, 6.0, 13.81], [5.08, 1.38, 14.18], [3.63, 1.41, 15.13], [5.08, 6.19, 15.53], [3.63, 6.22, 16.48], [3.63, 1.59, 16.85], [5.08, 2.43, 17.3], [3.63, 4.82, 17.5], [3.63, 0.0, 17.52], [5.08, 4.01, 18.0], [3.63, 7.38, 19.24], [5.08, 3.8, 19.7], [5.08, 6.57, 19.74], [3.63, 1.37, 19.95], [5.08, 2.21, 20.38], [5.08, 5.17, 20.75], [3.63, 5.19, 21.7], [5.08, 2.45, 22.09], [3.64, 2.43, 23.05], [3.62, 5.28, 23.44], [5.08, 6.11, 23.87], [3.63, 0.92, 23.9], [3.65, 3.72, 24.18], [5.08, 0.14, 24.4], [3.23, 5.61, 43.9], [4.68, 6.55, 42.95], [4.65, 4.73, 42.08], [3.6, 7.26, 41.43], [5.72, 4.03, 40.56], [0.11, 5.84, 39.67], [3.01, 5.83, 39.12], [4.74, 6.56, 38.22], [4.52, 4.79, 37.3], [3.55, 7.32, 36.82], [5.71, 4.03, 35.9], [0.13, 5.81, 34.98], [3.04, 5.81, 34.5], [4.74, 6.56, 33.58], [4.52, 4.79, 32.66], [3.55, 7.32, 32.18], [5.71, 4.03, 31.26], [5.79, 5.91, 30.54], [2.39, 5.65, 29.43], [4.89, 6.65, 28.99], [4.68, 4.78, 28.45], [3.55, 7.53, 28.01], [2.17, 6.35, 27.48], [5.09, 0.07, 25.97], [5.16, 0.54, 43.9], [0.8, 1.49, 42.95], [0.78, 7.26, 42.08], [5.54, 2.2, 41.43], [1.84, 6.56, 40.56], [2.04, 0.77, 39.67], [4.95, 0.77, 39.12], [0.87, 1.5, 38.22], [0.65, 7.32, 37.3], [5.49, 2.26, 36.82], [1.84, 6.57, 35.9], [2.07, 0.75, 34.98], [4.97, 0.74, 34.5], [0.87, 1.5, 33.58], [0.65, 7.32, 32.66], [5.49, 2.26, 32.18], [1.84, 6.57, 31.26], [2.13, 0.74, 30.29], [5.07, 0.94, 29.85], [0.63, 1.76, 28.63], [0.69, 7.48, 28.09], [5.48, 2.56, 27.03], [2.15, 3.74, 25.59], [2.12, 0.2, 25.93], [1.29, 3.08, 43.9], [2.74, 4.02, 42.95], [2.71, 2.19, 42.08], [1.67, 4.73, 41.43], [3.78, 1.5, 40.56], [3.98, 3.3, 39.67], [1.08, 3.3, 39.12], [2.81, 4.03, 38.22], [2.58, 2.25, 37.3], [1.62, 4.79, 36.82], [3.78, 1.5, 35.9], [4.0, 3.28, 34.98], [1.1, 3.28, 34.5], [2.81, 4.03, 33.58], [2.58, 2.25, 32.66], [1.62, 4.79, 32.18], [3.78, 1.5, 31.26], [3.93, 3.33, 30.46], [1.13, 3.29, 29.7], [3.0, 3.85, 28.88], [2.36, 2.81, 27.35], [0.88, 5.12, 26.54], [5.08, 3.95, 25.76], [3.44, 5.15, 26.36]], "relaxed_positions_A": [[0.72, 7.37, 6.68], [2.18, 3.79, 6.5], [2.18, 6.57, 6.62], [0.73, 1.39, 6.81], [2.18, 2.33, 7.21], [2.18, 5.01, 7.58], [0.73, 5.27, 8.53], [2.18, 2.35, 8.97], [0.73, 2.41, 9.91], [0.72, 5.4, 10.27], [2.18, 6.23, 10.71], [0.73, 1.01, 10.93], [0.73, 3.8, 10.93], [2.18, 0.22, 11.42], [0.73, 3.58, 12.66], [2.18, 7.6, 13.14], [2.18, 2.78, 13.16], [0.73, 5.17, 13.36], [2.18, 6.0, 13.81], [2.18, 1.38, 14.18], [0.73, 1.41, 15.13], [2.18, 6.19, 15.53], [0.73, 6.22, 16.48], [0.73, 1.59, 16.85], [2.18, 2.43, 17.3], [0.73, 4.82, 17.5], [0.73, 0.0, 17.52], [2.18, 4.01, 18.0], [0.73, 7.38, 19.24], [2.17, 3.8, 19.71], [2.18, 6.57, 19.74], [0.72, 1.37, 19.94], [2.17, 2.21, 20.39], [2.17, 5.17, 20.76], [0.72, 5.19, 21.71], [2.17, 2.41, 22.11], [0.71, 2.41, 23.04], [0.72, 5.26, 23.44], [2.17, 6.11, 23.88], [0.69, 0.9, 23.89], [0.71, 3.7, 24.17], [2.15, 0.14, 24.34], [3.63, 7.37, 6.68], [5.08, 3.79, 6.5], [5.08, 6.57, 6.62], [3.63, 1.39, 6.81], [5.08, 2.33, 7.21], [5.08, 5.01, 7.58], [3.63, 5.27, 8.53], [5.08, 2.35, 8.97], [3.63, 2.41, 9.91], [3.63, 5.4, 10.27], [5.08, 6.23, 10.71], [3.63, 1.01, 10.93], [3.63, 3.8, 10.93], [5.08, 0.22, 11.42], [3.63, 3.58, 12.66], [5.08, 7.6, 13.14], [5.08, 2.78, 13.16], [3.63, 5.17, 13.36], [5.08, 6.0, 13.81], [5.08, 1.38, 14.18], [3.63, 1.41, 15.13], [5.08, 6.19, 15.53], [3.63, 6.22, 16.48], [3.63, 1.59, 16.85], [5.08, 2.43, 17.3], [3.63, 4.82, 17.5], [3.63, 0.0, 17.52], [5.08, 4.01, 18.0], [3.63, 7.38, 19.24], [5.07, 3.8, 19.71], [5.08, 6.57, 19.74], [3.62, 1.37, 19.94], [5.07, 2.21, 20.38], [5.07, 5.17, 20.76], [3.62, 5.18, 21.71], [5.06, 2.43, 22.1], [3.62, 2.42, 23.06], [3.61, 5.26, 23.45], [5.06, 6.08, 23.92], [3.62, 0.91, 23.93], [3.62, 3.71, 24.2], [5.06, 0.13, 24.43], [3.25, 5.68, 43.84], [4.7, 6.62, 42.89], [4.68, 4.79, 42.03], [3.63, 7.33, 41.38], [5.74, 4.1, 40.51], [0.14, 5.9, 39.61], [3.04, 5.9, 39.06], [4.77, 6.63, 38.16], [4.55, 4.85, 37.25], [3.58, 7.39, 36.76], [5.74, 4.1, 35.84], [0.16, 5.88, 34.93], [3.06, 5.88, 34.44], [4.77, 6.63, 33.52], [4.55, 4.85, 32.61], [3.58, 7.39, 32.12], [5.74, 4.1, 31.2], [5.85, 6.01, 30.53], [2.58, 5.73, 29.48], [4.83, 6.69, 29.01], [4.88, 4.79, 28.51], [3.5, 7.54, 27.96], [2.1, 6.34, 27.49], [5.08, 0.05, 26.0], [5.19, 0.61, 43.84], [0.83, 1.55, 42.89], [0.81, 7.33, 42.03], [5.57, 2.27, 41.38], [1.87, 6.63, 40.51], [2.07, 0.84, 39.61], [4.98, 0.83, 39.06], [0.9, 1.57, 38.16], [0.68, 7.39, 37.25], [5.52, 2.32, 36.76], [1.87, 6.63, 35.84], [2.1, 0.81, 34.93], [5.0, 0.81, 34.44], [0.9, 1.57, 33.52], [0.68, 7.39, 32.61], [5.52, 2.32, 32.12], [1.87, 6.63, 31.2], [2.09, 0.85, 30.23], [5.05, 1.01, 29.78], [0.79, 1.8, 28.66], [0.67, 7.47, 28.13], [5.61, 2.56, 27.01], [2.08, 3.62, 25.66], [2.08, 0.18, 25.95], [1.32, 3.14, 43.84], [2.77, 4.09, 42.89], [2.74, 2.26, 42.03], [1.7, 4.8, 41.38], [3.81, 1.56, 40.51], [4.01, 3.37, 39.61], [1.11, 3.37, 39.06], [2.84, 4.1, 38.16], [2.61, 2.32, 37.25], [1.64, 4.86, 36.76], [3.81, 1.57, 35.84], [4.03, 3.35, 34.93], [1.13, 3.34, 34.44], [2.84, 4.1, 33.52], [2.61, 2.32, 32.61], [1.64, 4.86, 32.12], [3.81, 1.57, 31.2], [3.94, 3.4, 30.47], [1.21, 3.41, 29.71], [3.15, 3.93, 28.78], [2.37, 2.72, 27.45], [0.87, 5.12, 26.45], [5.03, 3.96, 25.73], [3.39, 4.95, 26.6]], "largest_force_eV_per_A": 0.077}, "notes_on_the_results": {"warnings": ["Alone, the slab of Si₃N₄ has states deep in its gap, as a face that isn't fully reconstructed does. Its bare levels, the dipole and the work may therefore be far from a real surface's, and so may the line-up where the crystals hardly bond.", "CoF₂'s d shells can be filled in several ways of nearly equal energy, and no lower one was sought, in the bulk or in a slab. Its gap and the work are less sure for that.", "The joined cell has rearranged, moving an atom of Co in CoF₂ by 2.8 Å, and another search could end elsewhere.", "The crystals have begun to react or mix, and the values include that. These atoms have lost at least half of their shortest bonds to their own crystal, and are bonded to the other: 2 F of CoF₂ (from Co to Si)."]}, "run_times": ["structure search with the learned potential PET-MAD and D3 (156 atoms): 481 s on 16 vCPUs (Intel Xeon).", "r²SCAN+rVV10 potentials and edges of a bulk crystal in our DFT code, 2 runs (6 to 14 atoms): 6 to 7 s each on 16 vCPUs (AMD EPYC).", "HSE06 band edges of a bulk crystal in our DFT code, 2 runs (6 to 14 atoms): 8 to 12 s each on 16 vCPUs (AMD EPYC).", "r²SCAN+rVV10 relaxation of a slab in our DFT code, 3 runs (72 to 156 atoms): 108 to 2,223 s each on 16 vCPUs (AMD EPYC, Intel Xeon).", "r²SCAN+rVV10 single point of a slab in our DFT code, 3 runs (72 to 156 atoms): 30 to 763 s each on 16 vCPUs (AMD EPYC)."]}